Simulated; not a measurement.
{"material": "R-3c LaAlO₃(10-14) on F-43m AlP(110)", "family": "junctions of semiconductors and insulators", "design": {"substrate": "AlP", "film": "LaAlO3", "fit": 1}, "method": "One abrupt interface between two stoichiometric slabs in vacuum, at 0 K, with the film strained to the substrate. Indices are on the axes of each space group's standard setting. Each crystal was relaxed beforehand in r²SCAN+rVV10 in VASP. The learned potential PET-MAD ranked its faces and endings, and with D3 chose the arrangement, and but for magnetic metals and some other magnets set the film's thinning and inner displacements and each slab's far face, which DFT holds as they are. r²SCAN+rVV10 in our DFT code (PAW, 480 eV, dipole correction) relaxed up to 6 Å on each side of the interface, and the same atoms of each slab alone, for up to three pairs of endings. The values are those of the pair with the highest work of separation less the cost of its two cuts, which is the potential's less what the bare slabs gain in DFT. Band edges are those of the unstrained bulk crystals in HSE06, plus any spin–orbit shift from r²SCAN in VASP, lined up by the atoms' potentials in each slab's middle, and followed to the interface along any field there.", "check_against_measurements": {"summary": "The valence offsets were compared with published measurements on 103 pairs, whatever face was measured, and the conduction offsets on 40, many of them derived from measured gaps. They were 0.91 and 0.93 eV off (root mean square). Half of the valence offsets were within 0.38 eV, but 19 missed by over 1 eV, and the worst by 3.9 eV. Sorted afterwards, those with a face that is said to be made neutral by a partly filled plane, or with a warning of a field, did no better than predicting no change, and those with a gap of over 6 eV were about 1.2 eV off. The work and the dipole are unchecked. About a fifth of the library was added after this comparison: most of its magnets, ordered alloys and semimetals, every crystal of over 24 atoms, and those with Pr, Nd or a noble gas.", "properties": {"valence offset": {"bar": "missed, with a mean error in a change of 0.92 eV, against a bar of 0.35 and 1.76 for predicting no change", "least_change_taken_as_resolved": "0.95 eV"}, "conduction offset": {"bar": "missed, with a mean error in a change of 0.70 eV, against a bar of 0.35 and 1.42 for predicting no change", "least_change_taken_as_resolved": "0.95 eV"}}}, "known_limit": "Our DFT code often warns that a k-mesh, which is shifted off Γ, lacks the crystal's symmetry. For 107 bulk crystals with that warning, the HSE06 gaps were within 0.1 eV of VASP's. Its effect on the slabs is untested.", "warnings": ["Nothing tests how far the two crystals would react in time, or whether this interface could be grown. Other faces, endings or oxygen contents can give very different values."], "caution": "Some of these results are doubtful; see the notes after them.", "substrate": {"formula": "AlP", "space_group": "F-43m", "lattice_lengths_A": [5.464, 5.464, 5.464], "face": "(110)", "cells_in_the_ending": 1, "outer_planes_before_relaxing": "AlP, AlP at 1.9 Å", "on_the_relaxed_bare_face": "each element's outermost atom lies at a depth of 0.0 Å for P and 0.6 Å for Al", "hse06_gap_eV": 2.27, "r2scan_rvv10_gap_without_spin_orbit_coupling_eV": 1.86, "spin_orbit_coupling_included": false, "bare_ionisation_energy_eV": 6.29, "bare_electron_affinity_eV": 4.02}, "film": {"formula": "LaAlO3", "space_group": "R-3c", "lattice_lengths_A": [5.35, 5.35, 13.066], "face": "(10-14)", "cells_in_the_ending": 1, "outer_planes_before_relaxing": "O₂, La₂Al₂O₂ at 1.4 Å, O₄ at 2.7 Å (the cut goes through a plane of O₄, and leaves it partly filled, with O₂)", "on_the_relaxed_bare_face": "each element's outermost atom lies at a depth of 0.0 Å for O, 0.9 Å for La and 1.1 Å for Al", "note": "The lattice lengths are the unstrained crystal's, and the bare levels the strained film's.", "hse06_gap_eV": 5.24, "r2scan_rvv10_gap_without_spin_orbit_coupling_eV": 4.34, "spin_orbit_coupling_included": true, "bare_ionisation_energy_eV": 7.36, "bare_electron_affinity_eV": 2.11}, "fit": "1 cell of LaAlO₃(10-14) on 2 of AlP(110), with [1-210] along [001], in 42.2 Å² and 110 atoms; the film is strained by +2.2% and +2.1% in the plane and −0.9% along its normal", "values": {"valence_offset_eV": -3.17, "conduction_offset_eV": -0.19, "work_of_separation_J_per_m2": 2.08, "shortest_distance_across_A": 1.79, "interface_dipole_eV": -2.1, "alignment": "staggered (type II), with the lower conduction edge in LaAlO₃ and the higher valence edge in AlP"}, "standard_errors": {"work_of_separation_J_per_m2": 0.1, "valence_offset_eV": 0.04, "conduction_offset_eV": 0.04, "interface_dipole_eV": 0.11}, "definitions": {"valence_offset_eV": "The film's valence edge less the substrate's.", "conduction_offset_eV": "The film's conduction edge less the substrate's.", "work_of_separation_J_per_m2": "The energy to part the interface into two relaxed slabs, with the film still strained.", "shortest_distance_across_A": "The shortest distance between an atom of the substrate and one of the film.", "interface_dipole_eV": "How far joining raises the film's levels against the substrate's, from where a common vacuum level puts them.", "standard_errors": "Rough allowances for tied endings, a field in a slab, charge in r²SCAN's bands or a semimetal's gap on the k-mesh. They aren't statistical, and leave out the method's own error."}, "search": ["the learned potential PET-MAD, with D3's dispersion, relaxed 32 placings of 3 pairs of endings, and has a work of separation of 2.19 J/m² for this one", "AlP ends, before relaxing and in one cell of its face, in AlP, AlP at 1.9 Å", "LaAlO₃ ends, before relaxing and in one cell of its face, in O₂, La₂Al₂O₂ at 1.4 Å, O₄ at 2.7 Å (the cut goes through a plane of O₄, and leaves it partly filled, with O₂)"], "other_endings": ["in the same DFT with LaAlO₃ ending in another arrangement of the same planes, which ranks 0.00 J/m² behind: valence offset −3.18 eV, conduction offset −0.20 eV, dipole −1.89 eV and work of separation 2.05 J/m², with a bare ionisation energy of 7.58 eV for LaAlO₃ and O–Al nearest across (its joined cell's furthest atom, of O, moved 2.67 Å; less sure, for a rearranged joined cell)", "in the same DFT with LaAlO₃ ending in O₂, La₂Al₂O₂ at 1.3 Å, O₄ at 2.6 Å (the cut goes through a plane of O₄, and leaves it partly filled, with O₂), which ranks 0.02 J/m² behind: valence offset −3.08 eV, conduction offset −0.10 eV, dipole −1.94 eV and work of separation 1.88 J/m², with a bare ionisation energy of 7.43 eV for LaAlO₃ and O–Al nearest across (its joined cell's furthest atom, of O, moved 2.83 Å; less sure, for a rearranged joined cell)", "another pair of endings ties with the first, in this ranking or in the potential's alone, so its values could have come first"], "bonding": "shortest distance across 1.79 Å (O–Al, the film's atom first); contacts within 1.17 times their covalent radii and 0.7 Å of both atoms' shortest: O–Al 4.7 per nm² at 1.79–1.80 Å, La–P 4.7 per nm² at 2.87–2.88 Å", "structure": {"cell_A": [[0.0, 5.464, 0.0], [-7.727, 0.0, 0.0], [0.0, 0.0, 50.4]], "symbols": "Al P Al P Al P Al P Al P Al P Al P Al P Al P Al P Al P Al P Al P Al P Al P Al P Al P Al P Al P Al P O O La La Al Al O O O O O O La La Al Al O O O O O O La La Al Al O O O O O O La La Al Al O O O O O O La La Al Al O O O O O O La La Al Al O O O O O O La La Al Al O O O O", "substrate_atoms": 40, "positions_from_the_learned_potential_A": [[-1.94, 2.33, 7.21], [-3.87, 1.22, 6.61], [-3.86, 0.0, 8.63], [-1.93, 4.1, 8.72], [-1.93, 2.72, 10.66], [-3.86, 1.34, 10.62], [-3.86, 0.0, 12.57], [-1.93, 4.1, 12.57], [-1.93, 2.73, 14.5], [-3.86, 1.37, 14.5], [-3.86, 0.0, 16.43], [-1.93, 4.1, 16.43], [-1.93, 2.73, 18.36], [-3.86, 1.37, 18.36], [-3.86, 5.46, 20.3], [-1.93, 4.09, 20.28], [-1.93, 2.73, 22.22], [-3.86, 1.37, 22.22], [-3.88, 5.4, 24.08], [-1.93, 4.03, 24.15], [-5.8, 2.33, 7.21], [-0.0, 1.22, 6.61], [-0.0, 0.0, 8.63], [-5.8, 4.1, 8.72], [-5.79, 2.72, 10.66], [-7.73, 1.34, 10.62], [0.0, 0.0, 12.57], [-5.8, 4.1, 12.57], [-5.8, 2.73, 14.5], [0.0, 1.37, 14.5], [0.0, 0.0, 16.43], [-5.8, 4.1, 16.43], [-5.8, 2.73, 18.36], [0.0, 1.37, 18.36], [-0.0, 5.46, 20.3], [-5.79, 4.09, 20.28], [-5.79, 2.72, 22.21], [-0.0, 1.38, 22.2], [-7.72, 5.4, 24.06], [-5.8, 4.02, 24.13], [-3.92, 0.33, 43.79], [-7.72, 0.36, 43.73], [-1.96, 4.87, 42.86], [-5.82, 4.81, 42.8], [-3.91, 1.82, 42.69], [-7.72, 1.84, 42.66], [-1.97, 1.95, 42.74], [-5.81, 2.18, 42.81], [-0.1, 3.48, 41.7], [-4.01, 0.7, 41.28], [-3.81, 3.4, 41.59], [-7.64, 0.79, 41.19], [-5.8, 2.02, 40.08], [-1.99, 2.03, 40.14], [-0.02, 4.71, 40.13], [-3.89, 4.73, 40.13], [-5.82, 4.55, 40.12], [-1.95, 4.84, 40.14], [-3.99, 0.62, 38.78], [-0.12, 3.21, 38.94], [-7.64, 0.46, 38.64], [-3.78, 3.36, 38.8], [-1.95, 4.71, 37.48], [-5.81, 4.71, 37.48], [-3.88, 1.98, 37.48], [-0.02, 1.98, 37.48], [-1.95, 1.82, 37.49], [-5.82, 2.14, 37.47], [-0.13, 3.45, 36.25], [-3.98, 0.52, 36.25], [-3.75, 3.25, 36.06], [-7.64, 0.71, 36.06], [-5.81, 1.98, 34.83], [-1.94, 1.98, 34.83], [-0.01, 4.71, 34.83], [-3.87, 4.71, 34.83], [-5.8, 4.55, 34.84], [-1.95, 4.88, 34.82], [-3.99, 0.72, 33.6], [-0.11, 3.25, 33.6], [-7.61, 0.52, 33.41], [-3.77, 3.44, 33.41], [-1.94, 4.71, 32.18], [-5.8, 4.71, 32.18], [-3.87, 1.98, 32.18], [-0.0, 1.98, 32.18], [-1.93, 1.82, 32.19], [-5.8, 2.14, 32.17], [-0.1, 3.35, 30.84], [-3.95, 0.49, 30.98], [-3.77, 3.22, 30.71], [-7.64, 0.64, 30.84], [-5.81, 2.0, 29.58], [-1.91, 2.0, 29.55], [-7.73, 4.73, 29.54], [-3.86, 4.72, 29.54], [-5.79, 4.58, 29.54], [-1.94, 4.8, 29.55], [-3.93, 0.74, 28.39], [-0.06, 3.47, 28.03], [-7.65, 0.66, 28.29], [-3.8, 3.56, 27.93], [-1.92, 4.89, 26.91], [-5.79, 4.83, 26.92], [-3.88, 1.94, 27.0], [-7.71, 1.92, 26.98], [-1.93, 1.92, 27.07], [-5.79, 2.11, 27.05], [-3.9, 0.62, 25.74], [-7.69, 0.65, 25.7]], "relaxed_positions_A": [[-1.94, 2.33, 7.21], [-3.87, 1.22, 6.61], [-3.86, 0.0, 8.63], [-1.93, 4.1, 8.72], [-1.93, 2.72, 10.66], [-3.86, 1.34, 10.62], [-3.86, 0.0, 12.57], [-1.93, 4.1, 12.57], [-1.93, 2.73, 14.5], [-3.86, 1.37, 14.5], [-3.86, 0.0, 16.43], [-1.93, 4.1, 16.43], [-1.93, 2.73, 18.36], [-3.86, 1.37, 18.36], [-3.86, 5.47, 20.3], [-1.93, 4.1, 20.3], [-1.93, 2.73, 22.23], [-3.86, 1.37, 22.24], [-3.88, 5.41, 24.12], [-1.93, 4.02, 24.19], [-5.8, 2.33, 7.21], [-0.0, 1.22, 6.61], [-0.0, 0.0, 8.63], [-5.8, 4.1, 8.72], [-5.79, 2.72, 10.66], [-7.73, 1.34, 10.62], [0.0, 0.0, 12.57], [-5.8, 4.1, 12.57], [-5.8, 2.73, 14.5], [0.0, 1.37, 14.5], [0.0, 0.0, 16.43], [-5.8, 4.1, 16.43], [-5.8, 2.73, 18.36], [0.0, 1.37, 18.36], [-0.0, 5.46, 20.3], [-5.79, 4.1, 20.29], [-5.79, 2.73, 22.22], [-0.0, 1.38, 22.23], [-7.71, 5.41, 24.09], [-5.8, 4.01, 24.17], [-3.92, 0.36, 43.83], [-7.72, 0.38, 43.77], [-1.96, 4.9, 42.89], [-5.82, 4.83, 42.84], [-3.92, 1.84, 42.72], [-7.72, 1.87, 42.69], [-1.97, 1.97, 42.77], [-5.81, 2.2, 42.84], [-0.1, 3.51, 41.73], [-4.01, 0.72, 41.32], [-3.81, 3.43, 41.62], [-7.64, 0.81, 41.22], [-5.8, 2.04, 40.11], [-1.99, 2.05, 40.17], [-0.02, 4.74, 40.16], [-3.89, 4.75, 40.16], [-5.82, 4.57, 40.16], [-1.95, 4.86, 40.18], [-4.0, 0.65, 38.82], [-0.13, 3.24, 38.97], [-7.64, 0.48, 38.67], [-3.78, 3.38, 38.83], [-1.95, 4.74, 37.51], [-5.82, 4.74, 37.51], [-3.88, 2.01, 37.51], [-0.02, 2.01, 37.51], [-1.95, 1.85, 37.52], [-5.82, 2.17, 37.5], [-0.14, 3.47, 36.28], [-3.98, 0.55, 36.28], [-3.75, 3.27, 36.09], [-7.64, 0.74, 36.09], [-5.81, 2.01, 34.86], [-1.95, 2.0, 34.86], [-0.01, 4.74, 34.86], [-3.88, 4.74, 34.86], [-5.8, 4.58, 34.87], [-1.95, 4.9, 34.85], [-3.99, 0.74, 33.64], [-0.11, 3.28, 33.64], [-7.61, 0.54, 33.45], [-3.77, 3.47, 33.44], [-1.94, 4.74, 32.22], [-5.8, 4.74, 32.22], [-3.87, 2.01, 32.22], [-0.0, 2.01, 32.22], [-1.93, 1.85, 32.23], [-5.8, 2.17, 32.21], [-0.11, 3.39, 30.89], [-3.96, 0.5, 31.03], [-3.76, 3.24, 30.75], [-7.63, 0.67, 30.88], [-5.81, 2.02, 29.6], [-1.91, 2.03, 29.57], [-7.73, 4.76, 29.57], [-3.86, 4.74, 29.57], [-5.79, 4.58, 29.59], [-1.94, 4.85, 29.59], [-3.94, 0.77, 28.43], [-0.07, 3.49, 28.07], [-7.64, 0.69, 28.34], [-3.79, 3.57, 27.98], [-1.92, 4.9, 26.91], [-5.8, 4.84, 26.93], [-3.88, 1.95, 27.03], [-7.71, 1.93, 27.01], [-1.93, 1.94, 27.11], [-5.8, 2.14, 27.09], [-3.9, 0.62, 25.79], [-7.69, 0.64, 25.74]], "largest_force_eV_per_A": 0.007}, "notes_on_the_results": {"warnings": ["LaAlO₃'s bare levels, and so the dipole, are those of its partly filled plane, and may be far from a real surface's. So may the line-up, where the crystals hardly bond."]}, "run_times": ["structure search with the learned potential PET-MAD and D3 (110 atoms): 400 s on 16 vCPUs (Intel Xeon).", "r²SCAN+rVV10 potentials and edges of a bulk crystal in our DFT code, 2 runs (2 to 10 atoms): 9 to 12 s each on 16 vCPUs (AMD EPYC, Intel Xeon).", "HSE06 band edges of a bulk crystal in our DFT code, 2 runs (2 to 10 atoms): 4 to 6 s each on 16 vCPUs (AMD EPYC).", "r²SCAN+rVV10 relaxation of a slab in our DFT code, 7 runs (40 to 110 atoms): 26 to 356 s each on 16 vCPUs (AMD EPYC, Intel Xeon).", "r²SCAN+rVV10 single point of a slab in our DFT code, 7 runs (40 to 110 atoms): 20 to 92 s each on 16 vCPUs (AMD EPYC)."]}